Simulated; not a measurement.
{"material": "Pnma TiSi(001) on Pm-3m ScF₃(110)", "family": "metals on semiconductors and insulators", "design": {"substrate": "ScF3", "film": "TiSi", "fit": 1}, "method": "One abrupt interface between two stoichiometric slabs in vacuum, at 0 K, with the film strained to the substrate. Indices are on the axes of each space group's standard setting. Each crystal was relaxed beforehand in r²SCAN+rVV10 in VASP. The learned potential PET-MAD ranked its faces and endings, and with D3 chose the arrangement, and but for magnetic metals and some other magnets set the film's thinning and inner displacements and each slab's far face, which DFT holds as they are. r²SCAN+rVV10 in our DFT code (PAW, 480 eV, dipole correction) relaxed up to 6 Å on each side of the interface, and the same atoms of each slab alone, for up to three pairs of endings. The values are those of the pair with the highest work of separation less the cost of its two cuts, which is the potential's less what the bare slabs gain in DFT. Band edges are those of the unstrained bulk crystals in HSE06, plus any spin–orbit shift from r²SCAN in VASP, lined up by the atoms' potentials in each slab's middle, and followed to the interface along any field there.", "check_against_measurements": {"summary": "The barriers were compared with published measurements on 249 pairs, whatever face was measured and with a pair's two barriers related by its measured gap, and were 0.45 eV off for electrons and 0.53 for holes (root mean square), with the largest misses on wide gaps. Their differences between two substrates under one metal beat predicting none, though for electrons only narrowly without the gaps of over 5 eV, but those between two metals on one substrate didn't: they were 0.44 eV off against 0.38, though 70% of those measured at 0.2 eV or more had the right sign. The works were compared with those of 62 pairs, mostly from liquid drops on ceramics or glass and then raised by 28% (the median by which the solid metals' calculated surface energies exceed their liquids' measured surface tensions), and were 0.76 J/m² too high on average, most of all on nitrides, SiC and diamond, and their differences were worse than predicting none (1.04 against 0.54 J/m²). The dipole is unchecked. Where two metals' barriers were calculated to differ by 0.65 eV or more, the measured difference was typically a third of that, so a ranking of metals is the calculation's, and may not hold in real contacts. The 25 electron barriers that were calculated at 0.6 eV or less, with 1.5 eV or more for holes, were 0.5 eV too low on average. About a fifth of the library was added after this comparison: most of its magnets, ordered alloys and semimetals, every crystal of over 24 atoms, and those with Pr, Nd or a noble gas. Eleven electron barriers with those metals, seven of them Cr's, were then 0.77 eV off, or 0.43 without Cr on BN, which was 2.2 eV too low. Three more were stopped unfinished.", "properties": {"electron barrier": {"bar": "missed, with an error in a change of substrate of 0.63 eV, against a bar of 0.40 and 1.31 for predicting no change", "least_change_taken_as_resolved": "0.65 eV"}, "hole barrier": {"bar": "missed, with an error in a change of substrate of 0.80 eV, against a bar of 0.40 and 1.71 for predicting no change", "least_change_taken_as_resolved": "0.8 eV"}}, "failed": {"a barrier's change between two metals on one substrate": "an error of 0.44 eV, against a bar of 0.40 and 0.38 for predicting no change", "work of separation": "an error in a change of 1.04 J/m², against a bar of 0.45 and 0.54 for predicting no change"}}, "known_limit": "Against measurements of liquid metals on crystals with a gap, this method's works of separation did worse than predicting no change. They are those of ideal, clean faces, and can be many times the measured ones, above all on diamond, SiC and nitrides.", "warnings": ["Nothing tests how far the two crystals would react in time, or whether this interface could be grown. Other faces, endings or oxygen contents can give very different values."], "caution": "Some of these results are doubtful; see the notes after them.", "substrate": {"formula": "ScF3", "space_group": "Pm-3m", "lattice_lengths_A": [4.032, 4.032, 4.032], "face": "(110)", "cells_in_the_ending": 1, "outer_planes_before_relaxing": "F, ScF at 1.4 Å, F₂ at 2.9 Å (the cut goes through a plane of F₂, and leaves it partly filled, with F)", "on_the_relaxed_bare_face": "each element's outermost atom lies at a depth of 0.0 Å for F and 1.8 Å for Sc", "hse06_gap_eV": 8.79, "r2scan_rvv10_gap_without_spin_orbit_coupling_eV": 6.98, "spin_orbit_coupling_included": false, "bare_ionisation_energy_eV": 12.95, "bare_electron_affinity_eV": 4.15}, "film": {"formula": "TiSi", "space_group": "Pnma", "lattice_lengths_A": [6.5, 3.627, 4.988], "face": "(001)", "cells_in_the_ending": 1, "outer_planes_before_relaxing": "TiSi, TiSi at 1.2 Å, TiSi at 2.5 Å", "on_the_relaxed_bare_face": "each element's outermost atom lies at a depth of 0.0 Å for Si and 0.1 Å for Ti", "note": "The lattice lengths are the unstrained crystal's, and the bare levels the strained film's.", "bare_work_function_eV": 3.99}, "fit": "5 cells of TiSi(001) on 5 of ScF₃(110), with [120] along [1-1-2], in 114.9 Å² and 240 atoms; the film is strained by +2.2% and −4.6% in the plane and +0.8% along its normal", "values": {"electron_barrier_eV": 1.62, "hole_barrier_eV": 7.18, "work_of_separation_J_per_m2": 0.88, "shortest_distance_across_A": 1.92, "interface_dipole_eV": -1.78}, "standard_errors": {}, "definitions": {"electron_barrier_eV": "The substrate's conduction edge less the Fermi level.", "hole_barrier_eV": "The Fermi level less the substrate's valence edge.", "work_of_separation_J_per_m2": "The energy to part the interface into two relaxed slabs, with the film still strained.", "shortest_distance_across_A": "The shortest distance between an atom of the substrate and one of the film.", "interface_dipole_eV": "How far joining raises the film's levels against the substrate's, from where a common vacuum level puts them."}, "search": ["the learned potential PET-MAD, with D3's dispersion, relaxed 32 placings, and has a work of separation of 1.07 J/m² for this one", "ScF₃ ends, before relaxing and in one cell of its face, in F, ScF at 1.4 Å, F₂ at 2.9 Å (the cut goes through a plane of F₂, and leaves it partly filled, with F)", "TiSi ends, before relaxing and in one cell of its face, in TiSi, TiSi at 1.2 Å, TiSi at 2.5 Å"], "other_endings": [], "bonding": "shortest distance across 1.92 Å (Ti–F, the film's atom first); contacts within 1.17 times their covalent radii and 0.7 Å of both atoms' shortest: Ti–F 6.1 per nm² at 1.92–2.44 Å, Si–Sc 3.5 per nm² at 2.83–3.23 Å", "structure": {"cell_A": [[-8.063, 5.701, 0.0], [-4.032, -11.403, 0.0], [0.0, 0.0, 46.08]], "symbols": "F Sc F F F Sc F F F Sc F F F Sc F F F Sc F F F Sc F F F Sc F F F Sc F F F Sc F F F Sc F F F Sc F F F Sc F F F Sc F F F Sc F F F Sc F F F Sc F F F Sc F F F Sc F F F Sc F F F Sc F F F Sc F F F Sc F F F Sc F F F Sc F F F Sc F F F Sc F F F Sc F F F Sc F F F Sc F F F Sc F F F Sc F F F Sc F F F Sc F F F Sc F F F Sc F F Ti Si Si Ti Ti Si Si Ti Ti Si Si Ti Ti Si Si Ti Ti Si Si Ti Ti Si Si Ti Ti Si Si Ti Ti Si Si Ti Ti Si Si Ti Ti Si Si Ti Ti Si Si Ti Ti Si Si Ti Ti Si Si Ti Ti Si Si Ti Ti Si Si Ti Ti Si Si Ti Ti Si Si Ti Ti Si Si Ti Ti Si Si Ti Ti Si Si Ti Ti Si Si Ti Ti Si Si Ti Ti Si Si Ti Ti Si Si Ti Ti Si Si Ti", "substrate_atoms": 140, "positions_from_the_learned_potential_A": [[-8.06, -4.98, 6.77], [-8.06, -5.69, 8.46], [-6.04, -5.94, 8.49], [-8.06, -1.62, 9.69], [-8.06, -4.32, 9.87], [-8.06, -2.85, 11.25], [-6.04, -2.85, 11.28], [-8.06, -4.28, 12.67], [-8.06, -1.43, 12.67], [-8.06, -5.7, 14.09], [-6.05, -5.7, 14.09], [-8.06, -1.43, 15.52], [-8.06, -4.28, 15.52], [-8.06, -2.85, 16.94], [-6.05, -2.85, 16.94], [-8.06, -4.28, 18.37], [-8.06, -1.43, 18.37], [-8.06, -5.7, 19.8], [-6.05, -5.7, 19.8], [-8.06, -1.43, 21.22], [-8.06, -4.28, 21.22], [-8.04, -2.83, 22.61], [-6.04, -2.89, 22.64], [-7.92, -4.15, 24.2], [-7.87, -1.41, 24.21], [-8.02, -5.66, 25.45], [-6.03, -5.87, 25.03], [-9.95, -5.3, 25.44], [-8.06, 0.72, 6.77], [-8.06, 0.01, 8.46], [-6.04, -0.23, 8.49], [-8.06, 4.08, 9.69], [-8.06, 1.38, 9.87], [-8.06, 2.85, 11.25], [-6.04, 2.85, 11.28], [-8.06, 1.43, 12.67], [-8.06, 4.28, 12.67], [-8.06, 0.0, 14.09], [-6.05, 0.0, 14.09], [-8.06, 4.28, 15.52], [-8.06, 1.43, 15.52], [-8.06, 2.85, 16.94], [-6.05, 2.85, 16.94], [-8.06, 1.43, 18.37], [-8.06, 4.28, 18.37], [-8.06, 0.0, 19.8], [-6.05, 0.0, 19.8], [-8.06, 4.28, 21.22], [-8.06, 1.43, 21.22], [-8.07, 2.87, 22.61], [-6.06, 2.82, 22.68], [-8.15, 1.51, 24.21], [-8.08, 4.29, 24.01], [-8.15, 0.05, 25.53], [-4.91, -1.8, 26.47], [-6.2, 0.52, 26.03], [-4.03, -4.98, 6.77], [-4.03, -5.69, 8.46], [-10.07, -0.23, 8.49], [-4.03, -1.62, 9.69], [-4.03, -4.32, 9.87], [-4.03, -2.85, 11.25], [-2.01, -2.85, 11.28], [-4.03, -4.28, 12.67], [-4.03, -1.43, 12.67], [-4.03, -5.7, 14.09], [-2.02, -5.7, 14.09], [-4.03, -1.43, 15.52], [-4.03, -4.28, 15.52], [-4.03, -2.85, 16.94], [-2.02, -2.85, 16.94], [-4.03, -4.28, 18.37], [-4.03, -1.43, 18.37], [-4.03, -5.7, 19.8], [-2.02, -5.7, 19.8], [-4.03, -1.43, 21.22], [-4.03, -4.28, 21.22], [-4.02, -2.8, 22.56], [-2.02, -2.82, 22.65], [-3.88, -4.24, 23.97], [-4.17, -1.4, 24.0], [-4.03, -5.82, 25.01], [-10.12, -0.23, 25.42], [-4.17, -5.13, 26.77], [-4.03, 0.72, 6.77], [-4.03, 0.01, 8.46], [-2.01, -0.23, 8.49], [-8.06, -7.32, 9.69], [-4.03, 1.38, 9.87], [-8.06, -8.55, 11.25], [-6.04, -8.55, 11.28], [-4.03, 1.43, 12.67], [-8.06, -7.13, 12.67], [-4.03, 0.0, 14.09], [-2.02, 0.0, 14.09], [-8.06, -7.13, 15.52], [-4.03, 1.43, 15.52], [-4.03, 2.85, 16.94], [-6.05, -8.55, 16.94], [-4.03, 1.43, 18.37], [-8.06, -7.13, 18.37], [-4.03, 0.0, 19.8], [-2.02, 0.0, 19.8], [-8.06, -7.13, 21.22], [-4.03, 1.43, 21.22], [-4.05, 2.83, 22.65], [-6.07, -8.48, 22.72], [-4.15, 1.37, 24.13], [-8.2, -7.24, 24.28], [-4.07, -0.08, 25.52], [-2.06, -0.11, 25.34], [-3.95, 1.12, 27.07], [-4.03, -10.69, 6.77], [-12.09, -5.69, 8.46], [-10.07, -5.94, 8.49], [-4.03, -7.32, 9.69], [-4.03, -10.02, 9.87], [-4.03, -8.55, 11.25], [-10.08, -2.85, 11.28], [-4.03, -9.98, 12.67], [-4.03, -7.13, 12.67], [0.0, 0.0, 14.09], [-10.08, -5.7, 14.09], [-4.03, -7.13, 15.52], [-4.03, -9.98, 15.52], [-4.03, -8.55, 16.94], [-10.08, -2.85, 16.94], [-4.03, -9.98, 18.37], [-4.03, -7.13, 18.37], [0.0, 0.0, 19.8], [-10.08, -5.7, 19.8], [-4.03, -7.13, 21.22], [-4.03, -9.98, 21.22], [-4.04, -8.62, 22.56], [-10.05, -2.82, 22.7], [-4.09, -10.2, 23.8], [-3.95, -7.59, 24.28], [-12.06, -5.65, 25.41], [-7.1, 4.16, 26.35], [-3.88, -9.49, 26.3], [-3.55, 1.36, 39.2], [-5.65, 2.74, 39.31], [-6.35, -8.05, 38.36], [-4.12, -9.45, 38.08], [-4.71, 2.93, 36.85], [-2.49, 1.53, 36.79], [-3.3, -9.3, 35.7], [-5.51, -7.91, 35.64], [-3.34, 1.4, 34.37], [-5.55, 2.8, 34.27], [-6.35, -8.03, 33.22], [-4.15, -9.42, 33.11], [-4.7, 2.93, 31.85], [-2.51, 1.54, 31.73], [-3.32, -9.29, 30.69], [-5.52, -7.89, 30.64], [-3.3, 1.39, 29.2], [-5.51, 2.82, 29.22], [-6.4, -7.98, 28.15], [-4.3, -9.43, 28.17], [-2.75, -2.06, 39.2], [-4.84, -0.68, 39.31], [-1.51, -0.07, 38.36], [-7.35, 4.24, 38.08], [-3.9, -0.49, 36.85], [-1.68, -1.89, 36.79], [-6.53, 4.38, 35.7], [-0.67, 0.07, 35.64], [-2.53, -2.02, 34.37], [-4.74, -0.62, 34.27], [-1.52, -0.05, 33.22], [-7.37, 4.26, 33.12], [-3.89, -0.5, 31.87], [-1.68, -1.89, 31.79], [-6.52, 4.39, 30.71], [-0.66, 0.07, 30.67], [-2.43, -2.06, 29.4], [-4.67, -0.66, 29.31], [-1.49, -0.15, 28.21], [-7.48, 4.16, 28.23], [-8.39, -6.62, 39.2], [-10.49, -5.24, 39.31], [-7.16, -4.63, 38.36], [-4.93, -6.03, 38.08], [-9.54, -5.06, 36.85], [-7.32, -6.45, 36.79], [-4.11, -5.88, 35.7], [-6.31, -4.49, 35.64], [-8.18, -6.58, 34.37], [-10.38, -5.18, 34.27], [-7.16, -4.61, 33.22], [-4.97, -6.01, 33.14], [-9.55, -5.04, 31.84], [-7.35, -6.44, 31.77], [-4.11, -5.87, 30.74], [-6.34, -4.48, 30.59], [-8.14, -6.54, 29.36], [-10.4, -5.18, 29.18], [-7.27, -4.55, 28.08], [-5.12, -5.94, 28.32], [-9.2, -3.2, 39.2], [-3.23, -7.52, 39.31], [-7.96, -1.21, 38.36], [-5.74, -2.61, 38.08], [-10.35, -1.64, 36.85], [-8.13, -3.03, 36.79], [-4.92, -2.46, 35.7], [-7.12, -1.07, 35.64], [-8.98, -3.16, 34.37], [-3.13, -7.46, 34.27], [-7.97, -1.19, 33.22], [-5.77, -2.58, 33.14], [-10.35, -1.64, 31.85], [-8.14, -3.02, 31.77], [-4.92, -2.46, 30.75], [-7.12, -1.05, 30.62], [-8.97, -3.13, 29.39], [-3.15, -7.45, 29.19], [-8.0, -1.23, 28.16], [-5.78, -2.53, 28.13], [-1.94, -5.48, 39.2], [-4.04, -4.1, 39.31], [-8.77, 2.22, 38.36], [-6.54, 0.82, 38.08], [-3.09, -3.92, 36.85], [-8.94, 0.39, 36.79], [-5.72, 0.96, 35.7], [-7.93, 2.35, 35.64], [-9.79, 0.26, 34.37], [-3.93, -4.04, 34.27], [-8.77, 2.23, 33.22], [-6.56, 0.84, 33.12], [-3.08, -3.92, 31.88], [-8.95, 0.39, 31.79], [-5.69, 0.97, 30.69], [-7.91, 2.34, 30.64], [-9.75, 0.24, 29.43], [-3.9, -4.01, 29.3], [-8.79, 2.1, 28.14], [-6.59, 0.77, 28.19]], "relaxed_positions_A": [[-8.06, -4.98, 6.77], [-8.06, -5.69, 8.46], [-6.04, -5.94, 8.49], [-8.06, -1.62, 9.69], [-8.06, -4.32, 9.87], [-8.06, -2.85, 11.25], [-6.04, -2.85, 11.28], [-8.06, -4.28, 12.67], [-8.06, -1.43, 12.67], [-8.06, -5.7, 14.09], [-6.05, -5.7, 14.09], [-8.06, -1.43, 15.52], [-8.06, -4.28, 15.52], [-8.06, -2.85, 16.94], [-6.05, -2.85, 16.94], [-8.06, -4.28, 18.37], [-8.06, -1.43, 18.37], [-8.06, -5.7, 19.8], [-6.05, -5.7, 19.8], [-8.06, -1.43, 21.22], [-8.06, -4.28, 21.22], [-8.06, -2.82, 22.67], [-6.06, -2.89, 22.57], [-7.92, -4.15, 24.17], [-7.95, -1.39, 24.16], [-8.03, -5.63, 25.49], [-6.07, -5.88, 24.94], [-9.96, -5.28, 25.34], [-8.06, 0.72, 6.77], [-8.06, 0.01, 8.46], [-6.04, -0.23, 8.49], [-8.06, 4.08, 9.69], [-8.06, 1.38, 9.87], [-8.06, 2.85, 11.25], [-6.04, 2.85, 11.28], [-8.06, 1.43, 12.67], [-8.06, 4.28, 12.67], [-8.06, 0.0, 14.09], [-6.05, 0.0, 14.09], [-8.06, 4.28, 15.52], [-8.06, 1.43, 15.52], [-8.06, 2.85, 16.94], [-6.05, 2.85, 16.94], [-8.06, 1.43, 18.37], [-8.06, 4.28, 18.37], [-8.06, 0.0, 19.8], [-6.05, 0.0, 19.8], [-8.06, 4.28, 21.22], [-8.06, 1.43, 21.22], [-8.09, 2.86, 22.67], [-6.07, 2.82, 22.63], [-8.2, 1.48, 24.17], [-8.1, 4.31, 24.0], [-8.22, 0.03, 25.59], [-4.78, -1.82, 26.45], [-6.23, 0.41, 25.86], [-4.03, -4.98, 6.77], [-4.03, -5.69, 8.46], [-10.07, -0.23, 8.49], [-4.03, -1.62, 9.69], [-4.03, -4.32, 9.87], [-4.03, -2.85, 11.25], [-2.01, -2.85, 11.28], [-4.03, -4.28, 12.67], [-4.03, -1.43, 12.67], [-4.03, -5.7, 14.09], [-2.02, -5.7, 14.09], [-4.03, -1.43, 15.52], [-4.03, -4.28, 15.52], [-4.03, -2.85, 16.94], [-2.02, -2.85, 16.94], [-4.03, -4.28, 18.37], [-4.03, -1.43, 18.37], [-4.03, -5.7, 19.8], [-2.02, -5.7, 19.8], [-4.03, -1.43, 21.22], [-4.03, -4.28, 21.22], [-4.05, -2.8, 22.6], [-2.04, -2.81, 22.61], [-3.93, -4.28, 23.95], [-4.23, -1.35, 23.96], [-4.09, -5.83, 25.07], [-10.18, -0.23, 25.37], [-4.27, -5.0, 26.75], [-4.03, 0.72, 6.77], [-4.03, 0.01, 8.46], [-2.01, -0.23, 8.49], [-8.06, -7.32, 9.69], [-4.03, 1.38, 9.87], [-8.06, -8.55, 11.25], [-6.04, -8.55, 11.28], [-4.03, 1.43, 12.67], [-8.06, -7.13, 12.67], [-4.03, 0.0, 14.09], [-2.02, 0.0, 14.09], [-8.06, -7.13, 15.52], [-4.03, 1.43, 15.52], [-4.03, 2.85, 16.94], [-6.05, -8.55, 16.94], [-4.03, 1.43, 18.37], [-8.06, -7.13, 18.37], [-4.03, 0.0, 19.8], [-2.02, 0.0, 19.8], [-8.06, -7.13, 21.22], [-4.03, 1.43, 21.22], [-4.07, 2.84, 22.7], [-6.08, -8.48, 22.68], [-4.15, 1.38, 24.12], [-8.23, -7.22, 24.24], [-4.08, -0.09, 25.52], [-2.1, -0.08, 25.3], [-4.27, 1.13, 27.08], [-4.03, -10.69, 6.77], [-12.09, -5.69, 8.46], [-10.07, -5.94, 8.49], [-4.03, -7.32, 9.69], [-4.03, -10.02, 9.87], [-4.03, -8.55, 11.25], [-10.08, -2.85, 11.28], [-4.03, -9.98, 12.67], [-4.03, -7.13, 12.67], [0.0, 0.0, 14.09], [-10.08, -5.7, 14.09], [-4.03, -7.13, 15.52], [-4.03, -9.98, 15.52], [-4.03, -8.55, 16.94], [-10.08, -2.85, 16.94], [-4.03, -9.98, 18.37], [-4.03, -7.13, 18.37], [0.0, 0.0, 19.8], [-10.08, -5.7, 19.8], [-4.03, -7.13, 21.22], [-4.03, -9.98, 21.22], [-4.06, -8.64, 22.6], [-10.07, -2.84, 22.66], [-4.14, -10.21, 23.79], [-3.98, -7.57, 24.26], [-12.06, -5.64, 25.45], [-7.07, 4.19, 26.31], [-3.85, -9.46, 26.24], [-3.5, 1.37, 39.22], [-5.59, 2.75, 39.33], [-6.29, -8.04, 38.38], [-4.06, -9.44, 38.1], [-4.65, 2.94, 36.87], [-2.43, 1.55, 36.81], [-3.24, -9.29, 35.72], [-5.45, -7.9, 35.66], [-3.28, 1.41, 34.39], [-5.49, 2.81, 34.29], [-6.29, -8.02, 33.24], [-4.08, -9.41, 33.12], [-4.66, 2.95, 31.86], [-2.45, 1.55, 31.75], [-3.26, -9.26, 30.68], [-5.47, -7.88, 30.62], [-3.24, 1.41, 29.27], [-5.48, 2.84, 29.22], [-6.37, -7.99, 28.1], [-4.26, -9.41, 28.13], [-2.69, -2.05, 39.22], [-4.78, -0.67, 39.33], [-1.45, -0.05, 38.38], [-7.29, 4.25, 38.1], [-3.84, -0.48, 36.87], [-1.62, -1.88, 36.81], [-6.47, 4.4, 35.72], [-0.61, 0.08, 35.66], [-2.47, -2.01, 34.39], [-4.68, -0.61, 34.29], [-1.46, -0.04, 33.24], [-7.3, 4.27, 33.13], [-3.84, -0.49, 31.89], [-1.61, -1.88, 31.79], [-6.48, 4.41, 30.71], [-0.61, 0.09, 30.65], [-2.36, -2.06, 29.38], [-4.62, -0.67, 29.32], [-1.45, -0.12, 28.19], [-7.44, 4.18, 28.2], [-8.33, -6.61, 39.22], [-10.43, -5.23, 39.33], [-7.1, -4.62, 38.38], [-4.87, -6.02, 38.1], [-9.49, -5.05, 36.87], [-7.26, -6.44, 36.81], [-4.05, -5.87, 35.72], [-6.25, -4.48, 35.66], [-8.12, -6.57, 34.39], [-10.32, -5.17, 34.29], [-7.1, -4.6, 33.24], [-4.89, -5.99, 33.14], [-9.5, -5.02, 31.84], [-7.28, -6.42, 31.79], [-4.05, -5.87, 30.75], [-6.28, -4.47, 30.59], [-8.07, -6.52, 29.39], [-10.36, -5.16, 29.15], [-7.24, -4.54, 28.05], [-5.09, -5.95, 28.32], [-9.14, -3.19, 39.22], [-3.17, -7.51, 39.33], [-7.9, -1.2, 38.38], [-5.68, -2.6, 38.1], [-10.29, -1.62, 36.87], [-8.07, -3.02, 36.81], [-4.86, -2.45, 35.72], [-7.06, -1.06, 35.66], [-8.92, -3.15, 34.39], [-3.07, -7.45, 34.29], [-7.91, -1.18, 33.24], [-5.7, -2.57, 33.15], [-10.29, -1.63, 31.85], [-8.07, -3.0, 31.79], [-4.86, -2.46, 30.76], [-7.06, -1.04, 30.61], [-8.9, -3.09, 29.41], [-3.11, -7.43, 29.14], [-7.9, -1.21, 28.12], [-5.71, -2.53, 28.09], [-1.88, -5.47, 39.22], [-3.98, -4.09, 39.33], [-8.71, 2.23, 38.38], [-6.48, 0.83, 38.1], [-3.03, -3.91, 36.87], [-8.88, 0.4, 36.81], [-5.66, 0.97, 35.72], [-7.87, 2.36, 35.66], [-9.73, 0.27, 34.39], [-3.87, -4.03, 34.29], [-8.71, 2.24, 33.24], [-6.49, 0.85, 33.12], [-3.03, -3.91, 31.88], [-8.88, 0.41, 31.8], [-5.63, 0.99, 30.69], [-7.86, 2.34, 30.61], [-9.67, 0.25, 29.42], [-3.86, -4.01, 29.3], [-8.68, 2.06, 28.06], [-6.38, 0.79, 28.08]], "largest_force_eV_per_A": 0.07}, "notes_on_the_results": {"warnings": ["ScF₃'s bare levels, and so the dipole, are those of its partly filled plane, and may be far from a real surface's. So may the line-up, where the crystals hardly bond.", "The joined cell has rearranged, moving an atom of F in ScF₃ by 2.7 Å, and another search could end elsewhere.", "The crystals have begun to react or mix, and the values include that. These atoms have lost at least half of their shortest bonds to their own crystal, and are bonded to the other: 2 F of ScF₃ (from Sc to Ti).", "Alone, the slab of ScF₃ has rearranged, moving an atom of F by 1.6 Å. Its bare levels are that slab's, and the work is measured against it."]}, "run_times": ["structure search with the learned potential PET-MAD and D3 (240 atoms): 814 s on 16 vCPUs (AMD EPYC).", "r²SCAN+rVV10 potentials and edges of a bulk crystal in our DFT code (4 atoms): 6 s on 16 vCPUs (AMD EPYC).", "HSE06 band edges of a bulk crystal in our DFT code (4 atoms): 5 s on 16 vCPUs (AMD EPYC).", "r²SCAN+rVV10 relaxation of a slab in our DFT code, 3 runs (100 to 240 atoms): 86 to 976 s each on 16 vCPUs (AMD EPYC).", "r²SCAN+rVV10 single point of a slab in our DFT code (240 atoms): 373 s on 60 vCPUs (Intel Xeon).", "r²SCAN+rVV10 single point of a slab in our DFT code, 2 runs (100 to 140 atoms): 158 to 219 s each on 16 vCPUs (AMD EPYC)."]}